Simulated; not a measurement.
{"formula": "MoTe3", "space_group": "P2_1/c", "property": "effective masses", "method": {"name": "r²SCAN+rVV10 without spin–orbit coupling or phonons, as the bare bands' conductivity masses, averaged over each edge's carriers at 300 K", "program": "The DFT code and BoltzTraP2 26.3.1", "known_error": "We have no test on magnets, whose masses depend strongly on the functional."}, "notes": ["The layers lie in the bc plane.", "A carrier's mass is the harmonic mean over directions.", "The distance to the next band is the least at one k-point, among the states within 0.1 eV of the edge.", "Spin–orbit coupling on its heavy atoms can change the masses markedly.", "The moments are held in their order, which a real crystal may have lost at 300 K. Another order, even of nearly the same energy, can halve or double a heavy mass.", "Coordinates of k are in the reciprocal axes of the conventional cell.", "The remaining notes are on the crystal's structure and ground state.", "r²SCAN+rVV10 can choose the wrong magnetic order, or give one to a crystal that really has none."], "caution": "Some of these results are doubtful; see the notes after them.", "structure": {"cell": {"a": 8.119, "b": 10.866, "c": 11.326, "beta": 117.22}, "sites": [["Mo", "4e", 0.0003, -0.0003, 0.1377], ["Mo", "4e", 0.0293, 0.743, 0.5097], ["Te", "4e", 0.1841, 0.1223, 0.3875], ["Te", "4e", 0.1831, 0.1213, 0.7317], ["Te", "4e", 0.2668, 0.0996, 0.088], ["Te", "4e", 0.2753, 0.5609, 0.0887], ["Te", "4e", 0.2843, 0.6613, 0.4382], ["Te", "4e", 0.2848, 0.6628, 0.7501]], "relaxed_in": "r²SCAN+rVV10", "starting_structure": "a guess, made by putting other elements into another crystal's structure, and relaxing or resizing it with learned potentials"}, "values": {"electron_mass_mₑ": 0.97, "electron_masses_by_direction_mₑ": {"along b": 0.71, "at 13° from the normal to the ab plane": 0.79, "at 13° from a": 2.5}, "electron_mass_within_layers_mₑ": 0.76, "electron_density_of_states_mass_mₑ": 1.1, "effective_density_of_conduction_states_at_300_K_per_cm3": 3e+19, "conduction_bottom_at": "Γ", "distance_to_the_next_conduction_band_of_its_spin_eV": 0.27, "hole_mass_mₑ": 2.3, "hole_masses_by_direction_mₑ": {"at 2° from c": 1.4, "along b": 2.1, "at 2° from the normal to the bc plane": 12}, "hole_mass_within_layers_mₑ": 1.7, "hole_density_of_states_mass_mₑ": 5.0, "effective_density_of_valence_states_at_300_K_per_cm3": 2.8e+20, "valence_top_at": "near k = (0.24, 0.07, −0.04)", "distance_to_the_next_valence_band_of_its_spin_eV": 0.0}, "ground_state": {"method": "r²SCAN+rVV10", "program": "dft", "energy_above_hull_meV_per_atom": 58, "magnetic_order": "antiferromagnetic"}, "notes_on_the_results": {"notes": ["The gap of these bands, 0.19 eV, is well under HSE06's, 0.48, but HSE06 can overstate the gaps of such compounds, so either may be the nearer.", "The real crystal may be a metal, without these band edges.", "The remaining notes are on the crystal's structure and ground state.", "The ground state's band edges weren't searched for again with spin–orbit coupling, so its gap with that may be too wide.", "Calculated moments can open a gap as narrow as this crystal's in one that is really a metal, as r²SCAN's do in TaSe₂, though a real gap may also be wider."]}, "run_times": {"this_property": ["r²SCAN+rVV10 single point with band energies, 7 runs (32 atoms, 48 k-points, spin-polarised): from 63 s (bands at 1 k-point) to 14 min (bands at 320 k-points) on 16 vCPUs (AMD EPYC), summing to 53 min.", "BoltzTraP2, band interpolation and Boltzmann transport (32 atoms, 20 bands, 541 irreducible k-points): 12 s on 4 vCPUs (Intel Xeon).", "Together these used 14 vCPU-hours."]}}